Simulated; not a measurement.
{"film": "amorphous In–Ga–Zn oxide (In:Ga:Zn = 2:3:1)", "defect": "an added O₂ molecule", "series": "O₂ molecules in amorphous In–Ga–Zn oxide (In:Ga:Zn = 2:3:1), from site to site", "method": "Plane-wave PAW DFT in our DFT code, at the one k-point (¼, ¼, ¼) and at the film's own fixed lattice. r²SCAN found the structures, with the middle of a smooth cutoff at 330 eV in the searches and then at 540 eV. HSE06, DD-PBE0 and HISS are single points at those structures, at 510 eV. DD-PBE0 has 1/ε∞ = 0.282 of exact exchange, by the film's calculated ε∞, and HISS is a double range-separated hybrid. An even number of electrons was relaxed without spin, and then tested for a lower magnetic state in r²SCAN, but not in the hybrids. \"HSE06, relaxed\" is no single point, but has each structure converged again in HSE06. At each charge DFT relaxed starting structures about the site. Where a first round of those gave a form of the wanted sort, with an even number of electrons, a learned potential proposed more. The lowest form of that sort was taken, which needn't be the lowest in the cell. Where hops were searched, it then settled, step by step, into any lower minimum that it reaches with its charge kept, either over less than 0.2 eV or, if that minimum is no hop away, by a way no higher than its lowest hop. The film wasn't annealed about it. The two added O stay bonded: as a molecule at 0, a superoxide at −1 and a peroxide at −2. Unlike other even forms, the molecule was relaxed with spin, as a triplet, and has to keep at least 1.4 of its spin of 2 on its own atoms. Two separate added O may lie lower, and so may the charge −4, as two oxide ions. The first starts lay within about 3.5 Å of the chosen O, and were followed wherever they relaxed to. No dispersion correction was added, which would lower a molecule's energy in the film. Its turning and rattling are treated as harmonic vibrations, which is crude in a wide void. A hop moves the defect by over 1.5 Å, or changes which anions are bonded to each other. It keeps its charge all the way, and in r²SCAN has a barrier back of at least 0.15 eV. Ways on which the charge leaves for a band weren't aimed at, and don't count. A hop may only cross the void that it's in, and leaving that can take several times as much, so the lowest doesn't show how mobile it is. It starts beside its cell's widest void, so the barriers to leaving that are probably higher than those between narrower places. Only the triplet's moves to other voids were aimed at, and at most sites only to those in which the molecule has at least 1.6 of its spin. That shuts out narrow voids, and any where it shares its spin with the film's O. A way counts if it keeps 1.4 at every minimum, though it may have less at a saddle. Splitting, or bonding to the film's O as a singlet, may be easier. A hop's barrier is r²SCAN's highest saddle over the start, with no zero-point energy or correction for images. Where it has several, those within 0.1 eV of that one were tested too, and some lower ones, as where its prefactor is large. Its rate adds the waiting time over any of them that lengthens the wait by a quarter or more in some method. An untested one may still be the slowest. A rate is along that one way, and counts no time in any minimum but the start. A hop's end may fall further. A single hop may be undone, so these aren't the activation energies of diffusion. Climbing-image nudged elastic bands (NEBs) ran towards the likeliest neighbouring minima. A saddle was sought at each hump, and any that converged was relaxed down both sides, until saddles, or NEBs with no hump, joined the two ends, or a few rounds had run. The lowest hops found are given, with each sort of end in turn. Rates are from harmonic transition-state theory with quantum modes and no thermal expansion, times Skodje and Truhlar's tunnelling factor for a parabolic barrier. A prefactor is one saddle's rate divided by exp(−barrier/kT), so it includes the zero-point energy, which the barrier leaves out. Every method's rate has r²SCAN's prefactor, in which any other mode within 15 cm⁻¹ of zero counts as 15. The modes are the whole cell's, at the lower cutoff. Structures and charges are r²SCAN's. A way that was still unjoined after a few rounds of NEBs was dropped, unless those put it under every joined hop, in which case more were run. In, Ga and Zn count as bonded to O, F or N within 2.65, 2.35 and 2.5 Å, and to Cl within 0.35 more. Two anions are bonded within 2.1 Å, or 2.3 with Cl. A metal's count of O leaves out an added O₂. Its bond to O is broken or made if it passes that length by 0.15 Å on both sides.", "film's_making": "The film is modelled by 8 cubic, periodic and stoichiometric cells of 174 atoms, with no surface and no hydrogen of their own. A learned potential cooled each from a melt, at 10 K/ps from 1,900 to 700 K, at no pressure. r²SCAN relaxed the cells to zero pressure, though a cube keeps a shear stress of about 1 GPa, and aged them: it put a vacancy (neutral, and +2) or a proton at each O, or a hydride beside each metal atom, relaxed, undid that and relaxed again, and kept any form that was over 0.04 eV lower with no O–O or metal–metal bond. A wider search can still find lower ones. A sputtered or ALD film isn't made so, and its structure may differ.", "known_errors": "At 14 sites of seven such defects in two compositions, r²SCAN's search was repeated with about twice the starts and paths. Two, of F and Cl in an O's place, found lower starts and hadn't ended. Of the others' 14 lowest barriers, eight stayed within 0.05 eV, and six fell, by 3 to 23%, so a lower hop is often missed. Converged again in cells four times as large, in r²SCAN at the lower cutoff, 13 barriers moved by 0.06 eV (root mean square; 4% of their mean), and one of them by about 20%. Another, which moves 26 atoms, didn't converge there. At the same structures, 94 r²SCAN barriers, none of them O₂'s, differed in VASP by 0.05 eV (root mean square; 4% of their mean), and the oxide ion's by 9%. Against the RPA at the same structures, 131 barriers of F, Cl, N₂ and the oxide ion differed by 8% in r²SCAN, 4% in HSE06, 5% in DD-PBE0 and 14% in HISS (root mean squares, over their mean of 1.3 eV). These defects' prefactors weren't tested, and nor was the harmonic approximation.", "lab_check": "We know of no measured barrier or rate that is surely this defect's, so these values are unchecked.", "cell": {"atoms": "In24 Ga36 Zn12 O102", "side_Å": 12.95, "film's_density_g/cm³": 5.81}, "site": "cell 3, site 113, an O that was chosen beside its cell's widest void", "charges": [{"charge": "0", "start": {"it_is": "a triplet O₂ molecule", "bonds": ["O–O at 1.208 Å"], "its_anions": [{"atom": "O", "its_metals_(and_how_many_O_each_has)": "In at 2.53 Å (5 O)", "Bader_charge_e": -0.06, "spin": 0.91}, {"atom": "O", "its_metals_(and_how_many_O_each_has)": "none", "Bader_charge_e": -0.04, "spin": 0.94}]}, "other_charges'_lowest_forms,_with_electrons_at_the_conduction_edge": {"−1": {"away_Å": 0.4, "over_this_start,_with_that_move_but_no_barrier_eV": {"r²SCAN": -0.67, "HSE06": -0.94, "DD-PBE0": -1.38, "HISS": -1.46, "HSE06, relaxed": -0.99}}, "−2": {"away_Å": 1.3, "over_this_start,_with_that_move_but_no_barrier_eV": {"r²SCAN": -1.17, "HSE06": -1.57, "DD-PBE0": -2.41, "HISS": -2.34, "HSE06, relaxed": -1.68}}}, "search": "12 relaxations at neighbouring places, 7 NEBs and 8 saddles, some of which may be the same", "hops": "None with a converged saddle, and its charge and spin kept all the way, was found within about 3.5 eV, which doesn't show that there is none.", "notes": ["r²SCAN's search found a way at about 1.34 eV on which its charge or spin doesn't stay in place, and which isn't counted.", "In r²SCAN, HSE06, DD-PBE0, HISS and relaxed HSE06, another charge's lowest form lies under this one, so it may sooner change its charge in a film that has free electrons. Doing so in place may take more."]}], "note_on_the_runs": "A run of rough relaxations has up to four, with the time of all and the steps of the longest.", "run_times": ["rough r²SCAN relaxations of a search, in our DFT code, 3 runs (176 atoms): 703 to 1,284 s each on 8 vCPUs (AMD EPYC, AMD EPYC 9755).", "rough r²SCAN bands, with their saddles and descents, in our DFT code, 7 runs (176 atoms): 546 to 8,788 s each on 8 vCPUs (AMD EPYC, AMD EPYC 9755, Intel Xeon)."]}